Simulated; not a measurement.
{"formula": "Cu4Ga3AlSe8", "space_group": "P1", "property": "surface energy and band edges", "of": {"face": "(1 1 -2)", "terminations": ["8 Se, with Cu4Ga3Al at 0.81 Å beneath it as cut", "Cu4Ga3Al, with 8 Se at 0.81 Å beneath it as cut"]}, "method": {"name": "r²SCAN on a slab", "program": "dft"}, "notes": ["The cut breaks 3.7 Cu–Se (2.40 to 2.42 Å), 2.8 Ga–Se (2.43 Å) and 0.9 Al–Se (2.41 Å) bonds per nm², for the two new faces together.", "The slab's two sides differ, so its energy and stress are their means, and any pair of numbers is in the order of the terminations.", "The slab is bare and stoichiometric. A learned potential (PET-OMat) chose its cut.", "The remaining notes are on the crystal's structure and ground state.", "r²SCAN puts Cu's and Ag's filled d levels too high, so such a compound's gap is typically 0.6 to 1.1 eV too narrow, and can close."], "caution": "Some of these results are doubtful; see the notes after them.", "structure": {"cell": {"a": 5.605, "b": 6.813, "c": 10.452, "alpha": 89.42, "beta": 74.45, "gamma": 65.71}, "sites": [["Cu", "1a", 0, 0, 0], ["Cu", "1a", 0.1232, 0.1251, 0.6245], ["Cu", "1a", 0.4986, 0.4992, 0.4999], ["Cu", "1a", 0.6257, 0.624, 0.1252], ["Ga", "1a", 0.3736, 0.3749, 0.8749], ["Ga", "1a", 0.7487, 0.7499, 0.7501], ["Ga", "1a", 0.8751, 0.8743, 0.3748], ["Al", "1a", 0.2499, 0.2493, 0.2497], ["Se", "1a", 0.0655, 0.812, 0.5624], ["Se", "1a", 0.1893, 0.9377, 0.1865], ["Se", "1a", 0.3076, 0.0626, 0.812], ["Se", "1a", 0.435, 0.1882, 0.4369], ["Se", "1a", 0.5621, 0.3117, 0.0637], ["Se", "1a", 0.688, 0.4356, 0.6857], ["Se", "1a", 0.8131, 0.5594, 0.3124], ["Se", "1a", 0.9346, 0.6895, 0.9395]], "relaxed_in": "r²SCAN", "starting_structure": "a guess, made by putting other elements into another crystal's structure, and relaxing or resizing it with learned potentials", "slab": {"atoms": 96, "thickness_A": 19.3, "surface_cell": {"a": 6.81, "b": 15.85, "gamma": 90.0}}}, "values": {"mean_surface_energy_J_per_m2": null, "ionisation_energy_eV": null, "electron_affinity_eV": null}, "ground_state": {"method": "r²SCAN", "program": "dft", "energy_above_hull_meV_per_atom": 1, "magnetic_order": "none"}, "notes_on_the_results": {"notes": ["As cut, the slab seems to have an electric field inside, from a polar cut or from charge that passes between its sides, and it wasn't relaxed. Another termination of this face needn't have one. Such a field tilts a slab's levels, and makes its energy depend on its thickness. So its figures are unreliable, and none is given as a value."], "on_the_method": {"known_error": "None applies, since it gives no value."}}, "run_times": {"this_property": ["The learned potential PET-OMat, first guess at the structure, which DFT may not use (16 atoms): 9 s on 4 vCPUs (AMD EPYC).", "The learned potential PET-OMat, screening and relaxations of candidate slabs, 5 runs (at most 128 atoms): from 46 s (1 face) to 4.9 min (19 faces) on 16 vCPUs, summing to 8.6 min.", "r²SCAN single point, 27 runs: from 16 s (32 atoms, 9 k-points, cell with vacuum) to 7.8 min (96 atoms, 36 k-points, cell with vacuum) on 16 vCPUs (AMD EPYC), summing to 49 min.", "r²SCAN relaxation in a fixed cell, 8 runs (cell with vacuum): from 40 s (32 atoms, 16 k-points, 5 steps) to 2.9 min (80 atoms, 8 k-points, 5 steps) on 16 vCPUs (AMD EPYC), summing to 13 min.", "r²SCAN single point with band energies, 6 runs: from 15 s (16 atoms, 60 k-points, bands at 1 k-point) to 5.1 min (80 atoms, 15 k-points, bands at 17 k-points, cell with vacuum) on 16 vCPUs (AMD EPYC), summing to 15 min.", "HSE06 single point (16 atoms, 60 k-points): 37 s on 32 vCPUs (AMD EPYC).", "HSE06 single point, 4 runs (cell with vacuum): from 1.7 min (32 atoms, 9 k-points) to 5.0 min (48 atoms, 6 k-points) on 16 vCPUs (AMD EPYC), summing to 13 min.", "Together these used 27 vCPU-hours.", "These runs were for 6 cuts of its faces together."]}}